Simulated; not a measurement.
{"material": "Immm LiC(011) on Fm-3m MnSe(100)", "family": "junctions of semiconductors and insulators", "design": {"substrate": "MnSe", "film": "LiC", "fit": 1}, "method": "One abrupt interface between two stoichiometric slabs in vacuum, at 0 K, with the film strained to the substrate. Indices are on the axes of each space group's standard setting. Each crystal was relaxed beforehand in r²SCAN+rVV10 in VASP. The learned potential PET-MAD ranked its faces and endings, and with D3 chose the arrangement, and but for magnetic metals and some other magnets set the film's thinning and inner displacements and each slab's far face, which DFT holds as they are. r²SCAN+rVV10 in our DFT code (PAW, 480 eV, dipole correction) relaxed up to 6 Å on each side of the interface, and the same atoms of each slab alone, for up to three pairs of endings. The values are those of the pair with the highest work of separation less the cost of its two cuts, which is the potential's less what the bare slabs gain in DFT. Band edges are those of the unstrained bulk crystals in HSE06, plus any spin–orbit shift from r²SCAN in VASP, lined up by the atoms' potentials in each slab's middle, and followed to the interface along any field there.", "check_against_measurements": {"summary": "The valence offsets were compared with published measurements on 103 pairs, whatever face was measured, and the conduction offsets on 40, many of them derived from measured gaps. They were 0.91 and 0.93 eV off (root mean square). Half of the valence offsets were within 0.38 eV, but 19 missed by over 1 eV, and the worst by 3.9 eV. Sorted afterwards, those with a face that is said to be made neutral by a partly filled plane, or with a warning of a field, did no better than predicting no change, and those with a gap of over 6 eV were about 1.2 eV off. The work and the dipole are unchecked. About a fifth of the library was added after this comparison: most of its magnets, ordered alloys and semimetals, every crystal of over 24 atoms, and those with Pr, Nd or a noble gas.", "properties": {"valence offset": {"bar": "missed, with a mean error in a change of 0.92 eV, against a bar of 0.35 and 1.76 for predicting no change", "least_change_taken_as_resolved": "0.95 eV"}, "conduction offset": {"bar": "missed, with a mean error in a change of 0.70 eV, against a bar of 0.35 and 1.42 for predicting no change", "least_change_taken_as_resolved": "0.95 eV"}}}, "known_limit": "Our DFT code often warns that a k-mesh, which is shifted off Γ, lacks the crystal's symmetry. For 107 bulk crystals with that warning, the HSE06 gaps were within 0.1 eV of VASP's. Its effect on the slabs is untested.", "warnings": ["HSE06 can miss a magnet's gap by over 1 eV. It makes those of iron(III)'s and chromium(III)'s oxides too wide, and those of manganese(II)'s compounds too narrow.", "Nothing tests how far the two crystals would react in time, or whether this interface could be grown. Other faces, endings or oxygen contents can give very different values."], "caution": "Some of these results are doubtful; see the notes after them.", "substrate": {"formula": "MnSe", "space_group": "Fm-3m", "lattice_lengths_A": [5.398, 5.398, 5.398], "face": "(100)", "cells_in_the_ending": 1, "outer_planes_before_relaxing": "Mn₂Se₂, Mn₂Se₂ at 2.7 Å", "on_the_relaxed_bare_face": "each element's outermost atom lies at a depth of 0.0 Å for Se and 0.3 Å for Mn", "space_group_note": "The group is that without the spins. The cell was relaxed in a magnetic order of lower symmetry.", "hse06_gap_eV": 2.2, "r2scan_rvv10_gap_without_spin_orbit_coupling_eV": 1.45, "spin_orbit_coupling_included": true, "bare_ionisation_energy_eV": 4.95, "bare_electron_affinity_eV": 2.76}, "film": {"formula": "LiC", "space_group": "Immm", "lattice_lengths_A": [3.582, 4.812, 5.329], "face": "(011)", "cells_in_the_ending": 1, "outer_planes_before_relaxing": "Li, C at 0.5 Å, C at 1.4 Å, Li at 1.9 Å", "on_the_relaxed_bare_face": "each element's outermost atom lies at a depth of 0.0 Å for Li and 0.4 Å for C", "note": "The lattice lengths are the unstrained crystal's, and the bare levels the strained film's.", "hse06_gap_eV": 4.64, "r2scan_rvv10_gap_without_spin_orbit_coupling_eV": 3.68, "spin_orbit_coupling_included": false, "bare_ionisation_energy_eV": 5.92, "bare_electron_affinity_eV": 1.27}, "fit": "5 cells of LiC(011) on 2 of MnSe(100), with [11-1] along [011], in 58.3 Å² and 192 atoms; the film is strained by −4.7% and −4.9% in the plane and +4.0% along its normal", "values": {"valence_offset_eV": -2.99, "conduction_offset_eV": -0.54, "work_of_separation_J_per_m2": 0.59, "shortest_distance_across_A": 2.28, "interface_dipole_eV": -2.03, "alignment": "staggered (type II), with the lower conduction edge in LiC and the higher valence edge in MnSe"}, "standard_errors": {}, "definitions": {"valence_offset_eV": "The film's valence edge less the substrate's.", "conduction_offset_eV": "The film's conduction edge less the substrate's.", "work_of_separation_J_per_m2": "The energy to part the interface into two relaxed slabs, with the film still strained.", "shortest_distance_across_A": "The shortest distance between an atom of the substrate and one of the film.", "interface_dipole_eV": "How far joining raises the film's levels against the substrate's, from where a common vacuum level puts them."}, "search": ["the learned potential PET-MAD, with D3's dispersion, relaxed 32 placings, and has a work of separation of 0.67 J/m² for this one", "MnSe ends, before relaxing and in one cell of its face, in Mn₂Se₂, Mn₂Se₂ at 2.7 Å", "LiC ends, before relaxing and in one cell of its face, in Li, C at 0.5 Å, C at 1.4 Å, Li at 1.9 Å", "the potential has no spin, and was given Mg in place of Mn"], "other_endings": [], "bonding": "shortest distance across 2.28 Å (C–Mn, the film's atom first); contacts within 1.17 times their covalent radii and 0.7 Å of both atoms' shortest: C–Mn 5.1 per nm² at 2.28–2.45 Å, Li–Se 8.6 per nm² at 2.48–2.78 Å, Li–Mn 8.6 per nm² at 2.74–3.06 Å", "magnetism": ["bulk MnSe is antiferromagnetic, with 4.4 µB on Mn, which came lowest from 3 collinear starts in VASP's r²SCAN before it was relaxed, by 59 meV for each magnetic atom; longer and non-collinear orders weren't tried, and the real crystal's may differ", "in our DFT code's spheres, which differ from VASP's, its magnetic atoms nearest the interface have 4.1 to 4.3 µB on Mn, against 4.3 µB on Mn at the bare face; inside the slab they have 4.4 µB on Mn", "MnSe's cells are counted as magnetic ones, and its slab's moments needn't cancel", "MnSe's spin–orbit shifts are for one arbitrary direction of its spins", "with spins started as in the bulk, the joined cell has 0.0 µB, and its parts 0.0"], "moments_of_the_structures_atoms_bohr_magnetons": [4.36, 0.02, -4.36, -0.02, 4.38, -0.01, -4.38, 0.01, 4.36, 0.0, -4.36, -0.0, 4.35, -0.0, -4.35, 0.0, 4.35, -0.0, -4.35, 0.0, 4.35, 0.0, -4.35, 0.0, 4.36, -0.0, -4.36, -0.0, 4.35, -0.0, -4.37, -0.0, 4.13, -0.02, -4.33, 0.02, 4.36, 0.02, -4.36, -0.02, 4.38, -0.01, -4.38, 0.01, 4.36, 0.0, -4.36, -0.0, 4.35, -0.0, -4.35, 0.0, 4.35, -0.0, -4.35, -0.0, 4.35, -0.0, -4.35, -0.0, 4.35, -0.0, -4.37, 0.0, 4.34, -0.01, -4.33, 0.0, 4.18, -0.01, -4.22, 0.02, -0.0, -0.0, -0.0, 0.0, 0.0, 0.0, -0.0, 0.0, -0.0, 0.0, -0.0, -0.0, -0.0, -0.0, 0.0, -0.0, -0.0, -0.0, -0.0, -0.0, -0.0, 0.01, -0.0, 0.0, -0.0, 0.0, -0.0, -0.0, -0.0, 0.0, -0.0, 0.0, 0.0, 0.0, -0.0, 0.0, -0.0, 0.0, 0.0, -0.0, 0.0, 0.0, 0.0, -0.0, 0.0, -0.0, 0.0, -0.0, -0.0, -0.0, -0.0, 0.0, 0.0, 0.0, -0.0, -0.0, 0.0, -0.0, -0.0, -0.0, 0.0, 0.0, 0.0, -0.0, 0.0, -0.0, 0.0, -0.0, -0.0, 0.01, -0.0, 0.0, 0.0, 0.0, -0.0, -0.0, -0.0, 0.0, -0.0, -0.0, -0.0, -0.0, -0.0, -0.0, -0.0, -0.0, -0.0, -0.0, -0.0, -0.0, -0.0, 0.0, -0.0, -0.0, -0.01, -0.0, -0.0, 0.0, -0.0, -0.0, 0.0, 0.0, -0.0, 0.0, 0.0, 0.0, -0.0, -0.0, 0.0, 0.0, 0.0, 0.0, 0.0, 0.0, 0.0, 0.0, 0.0, -0.01, -0.0, -0.0], "structure": {"cell_A": [[3.82, 0.0, 0.0], [0.0, 15.26, 0.0], [0.0, 0.0, 57.6]], "symbols": "Mn Se Mn Se Mn Se Mn Se Mn Se Mn Se Mn Se Mn Se Mn Se Mn Se Mn Se Mn Se Mn Se Mn Se Mn Se Mn Se Mn Se Mn Se Mn Se Mn Se Mn Se Mn Se Mn Se Mn Se Mn Se Mn Se Mn Se Mn Se Mn Se Mn Se Mn Se Mn Se Mn Se Mn Se Mn Se Mn Se Li C C Li Li C C Li Li C C Li Li C C Li Li C C Li Li C C Li Li C C Li Li C C Li Li C C Li Li C C Li Li C C Li Li C C Li Li C C Li Li C C Li Li C C Li Li C C Li Li C C Li Li C C Li Li C C Li Li C C Li Li C C Li Li C C Li Li C C Li Li C C Li Li C C Li Li C C Li Li C C Li Li C C Li Li C C Li Li C C Li", "substrate_atoms": 72, "positions_from_the_learned_potential_A": [[3.82, 7.61, 6.78], [1.91, 1.88, 6.56], [3.82, 3.79, 6.78], [1.91, 5.69, 6.56], [1.91, 1.88, 9.31], [3.82, 3.79, 9.42], [1.91, 5.7, 9.31], [3.82, 7.6, 9.42], [0.0, 3.79, 12.12], [1.91, 5.7, 12.12], [0.0, 7.6, 12.12], [1.91, 1.88, 12.12], [1.91, 5.7, 14.82], [0.0, 7.61, 14.82], [1.91, 1.88, 14.82], [0.0, 3.79, 14.82], [-0.0, 7.61, 17.52], [1.91, 1.89, 17.52], [0.0, 3.8, 17.52], [1.91, 5.7, 17.52], [1.91, 1.89, 20.22], [0.0, 3.8, 20.22], [1.91, 5.71, 20.22], [-0.0, 7.62, 20.22], [-0.0, 3.81, 22.92], [1.91, 5.71, 22.92], [-0.0, 7.62, 22.92], [1.91, 1.9, 22.92], [1.93, 5.74, 25.64], [0.01, 7.63, 25.63], [1.89, 1.9, 25.74], [0.0, 3.81, 25.69], [3.8, 15.09, 28.5], [1.85, 1.92, 28.5], [0.04, 3.91, 28.45], [1.99, 5.77, 28.33], [3.82, 15.24, 6.78], [1.91, 9.51, 6.56], [3.82, 11.42, 6.78], [1.91, 13.32, 6.56], [1.91, 9.51, 9.31], [3.82, 11.42, 9.42], [1.91, 13.33, 9.31], [3.82, 15.23, 9.42], [-0.0, 11.42, 12.12], [1.91, 13.32, 12.12], [-0.0, 15.23, 12.12], [1.91, 9.51, 12.12], [1.91, 13.33, 14.82], [-0.0, 15.24, 14.82], [1.91, 9.51, 14.82], [-0.0, 11.42, 14.82], [-0.0, 15.24, 17.52], [1.91, 9.52, 17.52], [-0.0, 11.43, 17.52], [1.91, 13.33, 17.52], [1.91, 9.52, 20.22], [-0.0, 11.43, 20.22], [1.91, 13.34, 20.22], [-0.0, 15.25, 20.22], [-0.0, 11.44, 22.92], [1.91, 13.34, 22.92], [-0.0, 15.25, 22.92], [1.91, 9.53, 22.92], [1.91, 13.32, 25.63], [3.8, 15.26, 25.72], [1.91, 9.54, 25.61], [0.0, 11.43, 25.62], [0.11, 7.69, 28.41], [1.93, 9.53, 28.27], [3.76, 11.39, 28.46], [1.89, 13.24, 28.28], [3.06, 12.83, 51.04], [1.07, 11.91, 50.61], [3.3, 14.62, 49.64], [1.34, 13.69, 49.12], [3.49, 14.54, 47.44], [1.54, 13.6, 46.92], [2.2, 13.29, 45.91], [0.26, 12.32, 45.42], [2.43, 13.14, 43.73], [0.49, 12.17, 43.24], [1.13, 11.92, 42.2], [0.71, 14.0, 41.7], [2.88, 14.82, 40.01], [0.94, 13.85, 39.52], [1.58, 13.6, 38.48], [3.45, 12.63, 37.99], [1.8, 13.45, 36.3], [3.69, 12.48, 35.81], [0.51, 12.14, 34.79], [0.16, 14.24, 34.25], [0.68, 12.08, 32.63], [0.41, 14.11, 31.92], [0.24, 14.53, 30.76], [2.29, 13.21, 30.74], [0.76, 0.62, 51.04], [2.6, 14.97, 50.61], [1.0, 2.41, 49.64], [2.86, 1.49, 49.12], [1.2, 2.33, 47.44], [3.07, 1.4, 46.92], [3.73, 1.08, 45.91], [1.78, 0.11, 45.42], [0.13, 0.93, 43.73], [2.02, 15.22, 43.24], [2.65, 14.97, 42.2], [2.24, 1.79, 41.7], [0.59, 2.61, 40.01], [2.47, 1.64, 39.52], [3.11, 1.39, 38.48], [1.16, 0.42, 37.99], [3.33, 1.24, 36.3], [1.39, 0.27, 35.81], [2.08, 15.18, 34.82], [1.61, 2.09, 34.44], [2.27, 15.17, 32.61], [1.72, 2.11, 32.4], [2.61, 1.75, 31.61], [0.58, 1.31, 30.79], [3.82, 6.72, 51.04], [1.83, 5.81, 50.61], [0.24, 8.52, 49.64], [2.1, 7.59, 49.12], [0.44, 8.43, 47.44], [2.3, 7.5, 46.92], [2.96, 7.18, 45.91], [1.02, 6.22, 45.42], [3.19, 7.03, 43.73], [1.25, 6.06, 43.24], [1.89, 5.81, 42.2], [1.47, 7.9, 41.7], [3.64, 8.72, 40.01], [1.7, 7.74, 39.52], [2.34, 7.49, 38.48], [0.4, 6.53, 37.99], [2.57, 7.34, 36.3], [0.63, 6.37, 35.81], [1.19, 6.06, 34.74], [0.89, 8.18, 34.24], [1.24, 5.9, 32.6], [1.05, 8.05, 31.89], [0.46, 7.82, 30.81], [2.5, 6.65, 30.63], [2.29, 3.67, 51.04], [0.3, 2.76, 50.61], [2.53, 5.47, 49.64], [0.57, 4.54, 49.12], [2.73, 5.38, 47.44], [0.78, 4.45, 46.92], [1.44, 4.13, 45.91], [3.31, 3.16, 45.42], [1.66, 3.98, 43.73], [3.54, 3.01, 43.24], [0.36, 2.76, 42.2], [3.76, 4.85, 41.7], [2.12, 5.66, 40.01], [0.18, 4.69, 39.52], [0.81, 4.44, 38.48], [2.69, 3.47, 37.99], [1.04, 4.29, 36.3], [2.92, 3.32, 35.81], [3.61, 3.07, 34.81], [3.06, 5.13, 34.26], [3.76, 3.03, 32.75], [3.18, 5.02, 31.92], [3.79, 4.53, 30.94], [1.89, 3.58, 30.71], [1.53, 9.78, 51.04], [3.36, 8.86, 50.61], [1.77, 11.57, 49.64], [3.63, 10.64, 49.12], [1.96, 11.49, 47.44], [0.01, 10.55, 46.92], [0.67, 10.24, 45.91], [2.55, 9.27, 45.42], [0.9, 10.09, 43.73], [2.78, 9.11, 43.24], [3.42, 8.86, 42.2], [3.0, 10.95, 41.7], [1.35, 11.77, 40.01], [3.23, 10.79, 39.52], [0.05, 10.55, 38.48], [1.93, 9.58, 37.99], [0.28, 10.4, 36.3], [2.16, 9.42, 35.81], [2.8, 9.11, 34.78], [2.4, 11.22, 34.25], [2.92, 9.0, 32.55], [2.62, 11.18, 31.91], [3.3, 11.14, 30.86], [1.28, 9.94, 30.64]], "relaxed_positions_A": [[3.82, 7.61, 6.78], [1.91, 1.88, 6.56], [3.82, 3.79, 6.78], [1.91, 5.69, 6.56], [1.91, 1.88, 9.31], [3.82, 3.79, 9.42], [1.91, 5.7, 9.31], [3.82, 7.6, 9.42], [0.0, 3.79, 12.12], [1.91, 5.7, 12.12], [0.0, 7.6, 12.12], [1.91, 1.88, 12.12], [1.91, 5.7, 14.82], [0.0, 7.61, 14.82], [1.91, 1.88, 14.82], [0.0, 3.79, 14.82], [0.0, 7.61, 17.52], [1.91, 1.89, 17.52], [0.0, 3.8, 17.52], [1.91, 5.7, 17.52], [1.91, 1.89, 20.22], [0.0, 3.8, 20.22], [1.91, 5.71, 20.22], [0.0, 7.62, 20.22], [0.0, 3.81, 22.92], [1.91, 5.71, 22.92], [0.0, 7.62, 22.92], [1.91, 1.9, 22.92], [1.93, 5.75, 25.62], [0.02, 7.62, 25.64], [1.89, 1.88, 25.71], [0.0, 3.8, 25.64], [3.8, 15.06, 28.51], [1.84, 1.93, 28.44], [0.05, 3.88, 28.28], [2.01, 5.74, 28.32], [3.82, 15.24, 6.78], [1.91, 9.51, 6.56], [3.82, 11.42, 6.78], [1.91, 13.32, 6.56], [1.91, 9.51, 9.31], [3.82, 11.42, 9.42], [1.91, 13.33, 9.31], [3.82, 15.23, 9.42], [0.0, 11.42, 12.12], [1.91, 13.32, 12.12], [0.0, 15.23, 12.12], [1.91, 9.51, 12.12], [1.91, 13.33, 14.82], [0.0, 15.24, 14.82], [1.91, 9.51, 14.82], [0.0, 11.42, 14.82], [0.0, 15.24, 17.52], [1.91, 9.52, 17.52], [0.0, 11.43, 17.52], [1.91, 13.33, 17.52], [1.91, 9.52, 20.22], [0.0, 11.43, 20.22], [1.91, 13.34, 20.22], [0.0, 15.25, 20.22], [0.0, 11.44, 22.92], [1.91, 13.34, 22.92], [0.0, 15.25, 22.92], [1.91, 9.53, 22.92], [1.91, 13.33, 25.59], [3.8, 15.25, 25.73], [1.91, 9.55, 25.58], [0.0, 11.43, 25.61], [0.14, 7.68, 28.44], [1.94, 9.51, 28.23], [3.75, 11.38, 28.47], [1.88, 13.21, 28.25], [3.05, 12.83, 51.03], [1.06, 11.92, 50.59], [3.29, 14.63, 49.62], [1.33, 13.7, 49.1], [3.48, 14.54, 47.42], [1.53, 13.61, 46.9], [2.19, 13.29, 45.89], [0.25, 12.32, 45.4], [2.42, 13.14, 43.71], [0.48, 12.17, 43.22], [1.12, 11.92, 42.18], [0.7, 14.0, 41.69], [2.87, 14.82, 40.0], [0.93, 13.85, 39.51], [1.57, 13.6, 38.46], [3.45, 12.63, 37.97], [1.8, 13.45, 36.28], [3.68, 12.48, 35.79], [0.51, 12.13, 34.78], [0.15, 14.26, 34.22], [0.66, 12.09, 32.6], [0.4, 14.1, 31.88], [0.23, 14.54, 30.72], [2.26, 13.2, 30.71], [0.76, 0.62, 51.03], [2.59, 14.97, 50.59], [1.0, 2.42, 49.62], [2.86, 1.49, 49.1], [1.19, 2.33, 47.42], [3.06, 1.4, 46.9], [3.72, 1.08, 45.89], [1.78, 0.12, 45.4], [0.13, 0.93, 43.71], [2.01, 15.22, 43.22], [2.65, 14.97, 42.18], [2.23, 1.8, 41.69], [0.58, 2.61, 40.0], [2.46, 1.64, 39.51], [3.1, 1.39, 38.46], [1.15, 0.43, 37.97], [3.33, 1.24, 36.28], [1.39, 0.27, 35.79], [2.08, 15.18, 34.81], [1.6, 2.09, 34.4], [2.26, 15.2, 32.56], [1.74, 2.08, 32.36], [2.6, 1.77, 31.52], [0.57, 1.36, 30.68], [3.81, 6.73, 51.03], [1.83, 5.81, 50.59], [0.23, 8.52, 49.62], [2.09, 7.59, 49.1], [0.43, 8.44, 47.42], [2.3, 7.5, 46.9], [2.96, 7.19, 45.89], [1.01, 6.22, 45.4], [3.18, 7.04, 43.71], [1.24, 6.06, 43.22], [1.88, 5.82, 42.18], [1.47, 7.9, 41.69], [3.64, 8.72, 40.0], [1.7, 7.75, 39.51], [2.34, 7.5, 38.46], [0.39, 6.53, 37.97], [2.56, 7.35, 36.28], [0.62, 6.37, 35.79], [1.2, 6.06, 34.73], [0.88, 8.18, 34.21], [1.24, 5.92, 32.58], [1.05, 8.08, 31.88], [0.49, 7.83, 30.78], [2.53, 6.64, 30.59], [2.28, 3.67, 51.03], [0.3, 2.76, 50.59], [2.52, 5.47, 49.62], [0.56, 4.54, 49.1], [2.72, 5.39, 47.42], [0.77, 4.45, 46.9], [1.43, 4.13, 45.89], [3.3, 3.17, 45.4], [1.66, 3.99, 43.71], [3.54, 3.01, 43.22], [0.35, 2.76, 42.18], [3.76, 4.85, 41.69], [2.11, 5.67, 40.0], [0.17, 4.69, 39.51], [0.81, 4.44, 38.46], [2.68, 3.48, 37.97], [1.03, 4.3, 36.28], [2.91, 3.32, 35.79], [3.61, 3.05, 34.8], [3.04, 5.13, 34.24], [3.77, 3.0, 32.73], [3.15, 5.07, 31.99], [3.87, 4.59, 31.08], [1.92, 3.66, 30.62], [1.52, 9.78, 51.03], [3.35, 8.87, 50.59], [1.76, 11.57, 49.62], [3.62, 10.65, 49.1], [1.96, 11.49, 47.42], [0.01, 10.56, 46.9], [0.66, 10.24, 45.89], [2.54, 9.27, 45.4], [0.89, 10.09, 43.71], [2.77, 9.12, 43.22], [3.41, 8.87, 42.18], [2.99, 10.95, 41.69], [1.34, 11.77, 40.0], [3.23, 10.8, 39.51], [0.04, 10.55, 38.46], [1.92, 9.58, 37.97], [0.27, 10.4, 36.28], [2.15, 9.43, 35.79], [2.81, 9.12, 34.77], [2.38, 11.22, 34.23], [2.92, 9.01, 32.5], [2.58, 11.2, 31.91], [3.27, 11.11, 30.87], [1.28, 9.95, 30.58]], "largest_force_eV_per_A": 0.077}, "notes_on_the_results": {"warnings": ["The joined cell has rearranged, moving an atom of C in LiC by 1.3 Å, and another search could end elsewhere."]}, "run_times": ["structure search with the learned potential PET-MAD and D3 (192 atoms): 738 s on 16 vCPUs (AMD EPYC).", "r²SCAN+rVV10 potentials and edges of a bulk crystal in our DFT code, 2 runs (4 atoms): 5 to 10 s each on 16 vCPUs (AMD EPYC).", "HSE06 band edges of a bulk crystal in our DFT code, 2 runs (4 atoms): 4 to 18 s each on 16 vCPUs (AMD EPYC).", "r²SCAN+rVV10 relaxation of a slab in our DFT code, 3 runs (72 to 192 atoms): 60 to 2,096 s each on 16 vCPUs (AMD EPYC).", "r²SCAN+rVV10 single point of a slab in our DFT code (192 atoms): 303 s on 60 vCPUs (Intel Xeon).", "r²SCAN+rVV10 single point of a slab in our DFT code, 2 runs (72 to 120 atoms): 38 to 172 s each on 16 vCPUs (AMD EPYC, Intel Xeon)."]}